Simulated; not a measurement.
{"series": "Adsorption of WCl5 on the Cl-ended (100) faces of Si and Ge", "what_changes": "the share of Ge", "about": "These values are gathered from the members' own records, and the series may have further members that aren't given here. A pair of members is compared in the methods that have both. The methods disagree on it if two put it in opposite orders, each by more than any stated margin, and it's otherwise too close to tell if one is within that margin. Signs are counted likewise. A percentage is null where the mean size is within the margin. Agreement between methods doesn't show that they're right.", "quantities": [{"quantity": "adsorption energy, in eV", "methods_and_checks": ["Plane-wave PAW DFT, with one adsorbate in a periodic slab's cell. A learned potential proposed the poses, r²SCAN+rVV10 relaxed the best, and the other functionals took its lowest structure, which they relaxed again on metals and left as it was elsewhere, so another form may be lower in them. Each value is for the lowest structure found in which the adsorbate stays whole, counted from the clean slab and the free adsorbate, and is negative for binding. A member that reacted in every start, or in effect in its lowest structure, is missing. Reactions weren't searched for and no barrier was calculated, so a member with no remark on a lower product may be only metastable too. Members can also differ in their cell, as each one's coverage shows, and unlike surfaces in their slab's thickness and in how fully they're ended."], "members": [{"member": "Si(100)-(2×1), with one Cl on each dimer atom", "note": "0.8 per nm²; no bond to the surface; its class is unchecked against measurements", "r²SCAN+rVV10": -0.4, "rev-vdW-DF2": -0.35, "RPBE-D3": -0.38, "HSE06-D3": -0.54, "ωB97M-V": -0.46}, {"member": "Si₀.₅Ge₀.₅(100)-(2×1), with one Cl on each dimer atom", "note": "0.8 per nm²; no bond to the surface; its class is unchecked against measurements", "r²SCAN+rVV10": -0.4, "rev-vdW-DF2": -0.35, "RPBE-D3": -0.38, "HSE06-D3": -0.54, "ωB97M-V": -0.46}, {"member": "Ge(100)-(2×1), with one Cl on each dimer atom", "note": "0.8 per nm²; W bonded to the surface's Cl at 2.63 Å; its class is unchecked against measurements", "r²SCAN+rVV10": -0.4, "rev-vdW-DF2": -0.37, "RPBE-D3": -0.21, "HSE06-D3": -0.53, "ωB97M-V": -0.45}], "agreement": {"margin": 0.05, "all methods": {"on_each_member's_sign": {"agree": 3, "disagree": 0}, "on_each_pair's_order": {"agree": 0, "disagree": 0, "too_close_to_tell": 3}}, "rev-vdW-DF2 against r²SCAN+rVV10": {"on_each_member's_sign": {"agree": 3, "disagree": 0}, "on_each_pair's_order": {"agree": 0, "disagree": 0, "too_close_to_tell": 3}, "mean_difference": 0.0433, "mean_absolute_difference_as_percent_of_the_mean_size": 10.8, "mean_absolute_difference_in_changes_between_members_as_percent_of_their_mean_size": null}, "RPBE-D3 against r²SCAN+rVV10": {"on_each_member's_sign": {"agree": 3, "disagree": 0}, "on_each_pair's_order": {"agree": 0, "disagree": 0, "too_close_to_tell": 3}, "mean_difference": 0.0767, "mean_absolute_difference_as_percent_of_the_mean_size": 19.2, "mean_absolute_difference_in_changes_between_members_as_percent_of_their_mean_size": null}, "HSE06-D3 against r²SCAN+rVV10": {"on_each_member's_sign": {"agree": 3, "disagree": 0}, "on_each_pair's_order": {"agree": 0, "disagree": 0, "too_close_to_tell": 3}, "mean_difference": -0.137, "mean_absolute_difference_as_percent_of_the_mean_size": 34.2, "mean_absolute_difference_in_changes_between_members_as_percent_of_their_mean_size": null}, "ωB97M-V against r²SCAN+rVV10": {"on_each_member's_sign": {"agree": 3, "disagree": 0}, "on_each_pair's_order": {"agree": 0, "disagree": 0, "too_close_to_tell": 3}, "mean_difference": -0.0567, "mean_absolute_difference_as_percent_of_the_mean_size": 14.2, "mean_absolute_difference_in_changes_between_members_as_percent_of_their_mean_size": null}}}]}